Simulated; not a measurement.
{"property": "how strain changes a point defect's energies", "host": "SiGe ordered as zinc blende", "formula": "SiGe", "defect": "Ru on a site of Si", "symbol": "Ru_Si", "method": "Plane-wave PAW DFT, in a supercell of 256 sites with one k-point away from Γ, Gaussian smearing of 0.01 eV and no symmetry, at 0 K and without vibrations, dispersion or spin–orbit coupling. Each charge starts from its own lowest site, structure and spin, which a search of many sites, rebonded shapes and random moves had found in r²SCAN and HSE06, without strain. HSE06 relaxed the atoms to 0.005 eV/Å without strain, and to 0.01 at each strain of the series. DD-r²SCAN and r²SCAN each moved the atoms again, without strain. Each method has its own lattice and elastic constants, and its cutoff's middle is 390 eV in HSE06, 450 eV in DD-r²SCAN and 450 eV in r²SCAN. DD-r²SCAN is a dielectric-dependent global hybrid on r²SCAN, whose 7.7% of exact exchange is the inverse of r²SCAN's optical permittivity. G₀W₀ gives only the slope of the host's gap, on r²SCAN's orbitals and lattice and among 6×6×6 k-points. Each relaxed cell was searched for lower electronic states, with an open shell's net spin held. A strained one starts from the unstrained structure and magnetic order, so another form may come lower under strain. Dipoles come from the stress less the perfect supercell's, averaged over the defect's own symmetry. Charged formation energies have Kumagai and Oba's correction, with r²SCAN's static permittivity and its slope in the strain. Their dipoles take the band edge's own slope, in place of the program's estimated offset.", "known_error": "Against measurements, and as a share of their mean size, HSE06 missed the volumes of 12 dopants in Si, Ge, GaAs and diamond by 20% on average, the pressure shifts of 16 levels in Si, Ge, GaAs and InP by 19%, and the traceless dipoles of 6 defects in Si and diamond by 26%, with every clear sign right. Most of those levels' shifts are largely the band's own. No other host was checked, and so no oxide or nitride.", "definitions": "Strain and stress are positive in tension. The conventional cell's a lies along x and its b in the plane of x and y, and tensors are listed as xx, yy, zz, yz, xz and xy. The elastic dipole is minus the formation energy's slope in the strain, with the atoms' chemical potentials fixed. The relaxation volume is that energy's slope in the pressure, where 1 Å³ is 6.24 meV/GPa. It's the crystal's change of volume at a fixed number of sites. An atom's listed neighbours are only its nearest, and may leave out bonds that are over about a tenth longer. A charged defect's values depend on where its electrons go, and have the Fermi level tied to the valence band's top unless they name the conduction band. Where a strain splits either edge, dipoles and slopes take its mean, while the series takes the highest valence state and the lowest conduction one. Under biaxial strain the crystal is a film on the named plane with a free face, and under uniaxial stress a bar along the named direction with free sides, both by linear elasticity. Slopes are for the printed orientation under each equivalent plane or direction. The series takes at each sign the one that lowers the energy most, as if the defect could turn. Each charge is oriented and turned by itself, so the difference of two charges' printed slopes needn't be a level's.", "notes": ["At the charge 0: The search met a lower arrangement of the same atoms, as another defect or with the host rebuilt, so this one is only metastable.", "At the charge -1: The search met a lower arrangement of the same atoms, as another defect or with the host rebuilt, so this one is only metastable."], "host_crystal": {"space_group": "F-43m", "a_b_c_Å": {"HSE06": [5.551, 5.551, 5.551], "DD-r²SCAN": [5.539, 5.539, 5.539], "r²SCAN": [5.547, 5.547, 5.547]}, "volume_per_atom_Å3": {"HSE06": 21.38, "DD-r²SCAN": 21.24, "r²SCAN": 21.33}, "bulk_modulus_GPa": {"HSE06": 85, "DD-r²SCAN": 87, "r²SCAN": 84}, "elastic_constants_in_HSE06_GPa": {"C11": 150, "C12": 53, "C44": 76}, "band_gap_eV": {"HSE06": 1.1, "DD-r²SCAN": 1.08, "r²SCAN": 0.77}, "gap_under_pressure_meV_per_GPa": {"HSE06": -17.6, "DD-r²SCAN": -16.5, "r²SCAN": -17.5, "G₀W₀": -11.4}, "dipole_to_add_per_unit_charge_for_the_conduction_band_in_HSE06_eV": [-1.5, -1.5, -1.5, 0.0, 0.0, 0.0]}, "states": [{"charge": 0, "net_spin_μB": 0, "structure_in_HSE06": {"point_group_within_0.04_Å": "-43m", "in_words": "One Ru has 4 Ge at 2.38 Å, and lies on a site of Si, which in the perfect crystal has 4 neighbours at a mean 2.40 Å.", "nearest_atoms_Å": ["Ru 0.00 0.00 0.00", "Ge 1.37 -1.37 -1.37", "Ge -1.37 1.37 -1.37", "Ge -1.37 -1.37 1.37", "Ge 1.37 1.37 1.37"]}, "Bader_charges_and_volumes_in_HSE06": "Ru -0.40 e and 23.6 Å³; the perfect host's Ge -0.29 e and 23.2 Å³; the perfect host's Si +0.29 e and 19.6 Å³", "elastic_dipole_eV": {"HSE06": [-0.6, -0.6, -0.6, 0.0, 0.0, 0.0], "DD-r²SCAN": [-0.4, -0.4, -0.4, 0.0, 0.0, 0.0], "r²SCAN": [-0.4, -0.4, -0.4, 0.0, 0.0, 0.0]}, "relaxation_volume_Å3": {"HSE06": -1.1, "DD-r²SCAN": -0.8, "r²SCAN": -0.7}, "slopes_of_the_formation_energy": {"meV_per_%_of_biaxial_strain": {"(0 0 1), (0 1 0), (1 0 0)": {"HSE06": 7, "DD-r²SCAN": 5, "r²SCAN": 5}}, "meV_per_%_of_strain_under_uniaxial_stress": {"[1 1 0], [1 -1 0], [1 0 -1], [0 1 1], [0 1 -1], [1 0 1]": {"HSE06": 4, "DD-r²SCAN": 3, "r²SCAN": 2}}}}, {"charge": -1, "net_spin_μB": 1, "structure_in_HSE06": {"point_group_within_0.04_Å": "mm2", "in_words": "One Ru has 4 Ge at 2.36 to 2.37 Å, and lies on a site of Si, which in the perfect crystal has 4 neighbours at a mean 2.40 Å. The largest moments, in μB, are 0.43 on Ru.", "nearest_atoms_Å": ["Ru 0.00 0.00 0.00", "Ge 1.32 -1.46 -1.32", "Ge -1.31 -1.46 1.32", "Ge -1.45 1.19 -1.45", "Ge 1.45 1.19 1.45"]}, "Bader_charges_and_volumes_in_HSE06": "Ru -0.40 e and 23.5 Å³", "elastic_dipole_eV": {"HSE06": [1.0, -2.4, 1.0, 0.0, 4.0, 0.0], "DD-r²SCAN": [1.1, -2.3, 1.1, 0.0, 3.9, 0.0], "r²SCAN": [1.0, -2.2, 1.0, 0.0, 3.6, 0.0]}, "relaxation_volume_Å3": {"HSE06": -0.3, "DD-r²SCAN": 0.0, "r²SCAN": -0.1}, "relaxation_volume_with_the_Fermi_level_at_the_conduction_band_Å3": {"HSE06": 2.5, "DD-r²SCAN": 2.6, "r²SCAN": 2.7}, "slopes_of_the_formation_energy": {"meV_per_%_of_biaxial_strain": {"(0 0 1), (1 0 0)": {"HSE06": 22, "DD-r²SCAN": 19, "r²SCAN": 19}, "(0 1 0)": {"HSE06": -36, "DD-r²SCAN": -38, "r²SCAN": -35}}, "meV_per_%_of_strain_under_uniaxial_stress": {"[1 1 0], [1 -1 0], [0 1 1], [0 1 -1]": {"HSE06": 10, "DD-r²SCAN": 9, "r²SCAN": 9}, "[1 0 -1]": {"HSE06": 24, "DD-r²SCAN": 22, "r²SCAN": 21}, "[1 0 1]": {"HSE06": -59, "DD-r²SCAN": -59, "r²SCAN": -54}}}}], "levels": [{"transition": "(0/-1)", "notes": ["In r²SCAN it lies outside the gap."], "above_the_valence_band_eV": {"HSE06": 1.07, "DD-r²SCAN": 1.06, "r²SCAN": 0.92}, "growth_of_its_distance_from_the_valence_band_meV_per_GPa": {"HSE06": 5, "DD-r²SCAN": 4, "r²SCAN": 4}, "growth_of_its_distance_from_the_conduction_band_meV_per_GPa": {"HSE06": -22, "DD-r²SCAN": -21, "r²SCAN": -21}}], "agreement_of_the_methods": "Each of the defect's volumes and slopes has 3 methods. Of the 9 that aren't close to zero, they agree on every sign, and their range is a median 12% of the largest size. They agree on the order of the charges' volumes.", "series_in_HSE06": {"hydrostatic_pressure": {"volume_change_%": [-1.5, 0.0, 1.5], "pressure_GPa": [1.32, 0.0, -1.23], "band_gap_eV": [1.074, 1.096, 1.118], "charge_0": {"change_in_formation_energy_meV": [-8, 0, 9], "mean_distance_from_Ru_to_its_4_nearest_Ge_Å": [2.368, 2.376, 2.385]}, "charge_-1": {"change_in_formation_energy_meV": [-3, 0, 2], "mean_distance_from_Ru_to_its_4_nearest_Ge_Å": [2.359, 2.367, 2.376]}, "(0/-1)_above_the_valence_band_eV": [1.077, 1.072, 1.065], "notes": ["At -1.5%, (0/-1) lies in the conduction band, so the charge -1 isn't stable in the gap there, though the supercell holds it."]}, "biaxial_strain_on_(0 0 1)_unless_another_is_named": {"strain_%": [-2.0, -1.0, 0.0, 1.0, 2.0], "stress_GPa": [-3.53, -1.71, 0.0, 1.6, 3.09], "volume_change_per_unit_strain": 1.29, "band_gap_eV": [0.855, 0.977, 1.096, 0.923, 0.755], "rise_of_the_valence_top_beyond_its_mean_slope_meV": [99, 47, 0, 88, 174], "what_spin–orbit_coupling_would_add_to_that_rise_meV": [1, 0, 0, -29, -40], "charge_0": {"change_in_formation_energy_meV": [-26, -10, 0, 5, 7], "mean_distance_from_Ru_to_its_4_nearest_Ge_Å": [2.361, 2.369, 2.376, 2.384, 2.392]}, "charge_-1": {"plane": ["(0 0 1)", "(0 0 1)", null, "(0 1 0)", "(0 1 0)"], "change_in_formation_energy_meV": [-216, -88, 0, -126, -253], "mean_distance_from_Ru_to_its_4_nearest_Ge_Å": [2.355, 2.361, 2.367, 2.375, 2.383]}, "(0/-1)_above_the_valence_band_eV": [0.882, 0.994, 1.072, 0.94, 0.812], "notes": ["At -2%, -1%, +1% and +2%, (0/-1) lies in the conduction band, so the charge -1 isn't stable in the gap there, though the supercell holds it."]}, "uniaxial_stress_along_[1 1 0]_unless_another_is_named": {"strain_%": [-1.0, 0.0, 1.0], "stress_GPa": [-1.62, 0.0, 1.55], "volume_change_per_unit_strain": 0.62, "band_gap_eV": [0.991, 1.096, 1.006], "rise_of_the_valence_top_beyond_its_mean_slope_meV": [71, 0, 42], "what_spin–orbit_coupling_would_add_to_that_rise_meV": [-24, 0, -8], "charge_0": {"change_in_formation_energy_meV": [-5, 0, 2], "mean_distance_from_Ru_to_its_4_nearest_Ge_Å": [2.373, 2.376, 2.38]}, "charge_-1": {"direction": ["[1 0 -1]", null, "[1 0 1]"], "change_in_formation_energy_meV": [-97, 0, -101], "mean_distance_from_Ru_to_its_4_nearest_Ge_Å": [2.364, 2.367, 2.371]}, "(0/-1)_above_the_valence_band_eV": [0.979, 1.072, 0.969]}}, "run_times": ["HSE06 relaxation and search for lower states of the perfect supercell, in the DFT code (256 atoms): 55 s on one H200.", "HSE06 relaxation and search for lower states, in the DFT code, 2 runs (256 atoms): 66 to 101 s each on one H200.", "HSE06 relaxations and searches for lower states under strain of the perfect supercell, in the DFT code, 5 runs (256 atoms): 92 to 180 s each on one H200.", "HSE06 relaxations and searches for lower states under strain, in the DFT code, 2 runs (256 atoms): 454 to 510 s each on one H200.", "HSE06 relaxations and searches for lower states under strain of the perfect supercell, in the DFT code (256 atoms): 205 s on one H100.", "DD-r²SCAN relaxation and search for lower states of the perfect supercell, in the DFT code (256 atoms): 74 s on one H200.", "DD-r²SCAN relaxation and search for lower states, in the DFT code, 2 runs (256 atoms): 85 to 86 s each on one H200.", "r²SCAN relaxation and search for lower states of the perfect supercell, in the DFT code (256 atoms): 131 s on 32 vCPUs (AMD EPYC).", "r²SCAN relaxation and search for lower states, in the DFT code, 2 runs (256 atoms): 273 to 392 s each on 32 vCPUs (AMD EPYC, Intel Xeon)."]}